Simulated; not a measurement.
{"what": "One Ar atom of 25 eV hits Ge(100)-(2×1), with one Cl on each dimer atom, along the normal, as an ion from a plasma would", "aimed_at": "a point 0.1 Å from the highest atom, which is Cl", "series": "Other records change one of the energy, the projectile, the angle, the aim and the surface.", "method": "Born–Oppenheimer dynamics on r²SCAN forces from plane-wave PAW DFT in VASP, at a cutoff of 400 eV, with the PAW files Ge_d, H_GW, Cl_h and Ar_GW, the Γ point, Gaussian smearing of 0.08 eV and no dipole correction. Our script moved the atoms by velocity Verlet, with a varying time step. The slab was relaxed in r²SCAN, to forces of 0.04 eV/Å, and starts at rest, with no thermal or zero-point motion. The Ar arrives as a neutral atom with 25 eV far from the surface, and stands for an ion that has been neutralised on its way in. The atoms at the slab's back are on weak springs, with friction and a mass of at least 16 daltons, so that they take up the shock as a deep solid would. Atoms over 6.4 Å to the side of the first contact have a weaker friction, which takes up what would have spread sideways, unless the projectile has touched them or they're off their sites. Spin-polarised states are tried as atoms come loose. They're also tried every 70 steps while a bond is broken. From 397 fs on, up to 32 more trials come every four steps while a recoil of B, C, N, O, S, Se, Mo or W that has been torn from its bonds has no moment, or has come back with a high spin (when a lower one is tried), and up to 20 of them every ten steps while a bond is broken and there's no spin. A torn recoil counts as loose. If a trial's state is lower, and the atom or group that gains the moment is loose, that gets the difference back as motion, having been pulled back by too high a state. Otherwise the difference is lost. Whatever comes clear of the slab is taken out of the cell, and its energy is corrected for the rest of its way by calculating it and the slab apart. The run ends 60 fs after the last atom had 1 eV or was on its way out, or at a limit of time or steps. It goes on for up to 510 fs after the hardest collision while a halogen, or a projectile heavier than He, is driven in and most of the energy is potential, since it may then rebound. If a bond has changed, an atom other than H is over 2 Å from its place, or the slab has gained or lost an atom, it's then relaxed with its back held, which is a sudden quench.", "surface": "The slab was cut from the bulk crystal, with 7 atomic layers and an H-capped back. The lowest 2 layers and their H are held. For this impact it was repeated sideways, to 2 times the area and thickened by 2.8 Å of its crystal. The cell is Ge₁₄₄Cl₁₆H₃₂, over 256 Å², and 14.1 Å thick. Here only 64 atoms count as its back, and the rest are free.", "known_errors": "This is one trajectory, and no yield or mean. The first collision changes smoothly with the aim and the energy, but what leaves and what damage stays can change wholly with a shift of a few tenths of an Å, as a real surface's vibrations would bring. The surface is undamaged, where one under a plasma is soon disordered. The electrons stay in their ground state, so an ion's neutralisation energy and any heating of the electrons are left out. The usual cells' sizes and frictions were tested with the learned potential NEP89 and a ZBL repulsion, on 780 impacts of Ar at 25 to 75 eV on 13 surfaces, against cells of about 800 to 1,500 atoms, which for the amorphous ones were wider but no deeper. The projectile's fate was the same in 97%, and the energy that it kept differed by a mean 0.4% of the impact's. Where either cell lost an atom off its top, both lost as many in about 70%. The counts of broken bonds differed by 28% of their mean. This sort of impact hasn't been checked against measurements.", "depths": "Depths count down from the host's top, which is the highest atom of its own elements in the slab at rest, outside any loose molecule, and are negative above that. Bonds are judged by distance.", "first_atoms_near_the_line_of_flight_in_r²SCAN": [{"atom": "Cl", "depth_Å": -2.02, "off_the_line_by_Å": 0.1, "bonded_to": "1 Ge", "its_shortest_bond_Å": 2.16, "Bader_charge_e": -0.51}, {"atom": "Ge", "depth_Å": 0.0, "off_the_line_by_Å": 0.69, "bonded_to": "3 Ge and 1 Cl", "its_shortest_bond_Å": 2.16, "Bader_charge_e": 0.51}, {"atom": "Ge", "depth_Å": 1.25, "off_the_line_by_Å": 1.91, "bonded_to": "4 Ge", "its_shortest_bond_Å": 2.45}, {"atom": "Ge", "depth_Å": 4.17, "off_the_line_by_Å": 1.96, "bonded_to": "4 Ge", "its_shortest_bond_Å": 2.42}], "the_trajectory_in_r²SCAN": {"fs": 499, "steps": 190, "the_projectile's_greatest_depth_Å": -3.17, "its_closest_approaches_Å": {"Cl": 1.57}, "falls_to_a_lower_electronic_state": ["0.01 eV at 142 fs"], "what_came_clear": [{"what": "Ar", "through": "the top", "clear_after_fs": 136, "kinetic_energy_far_away_eV": 0.87, "degrees_from_the_normal": 28, "turned_by_degrees": 152, "cost_of_the_rest_of_its_way_when_taken_out_eV": 0.01}], "greatest_kinetic_energy_of_one_of_the_slab's_atoms_eV": {"Ge": {"in_the_trajectory": 11.92, "from_a_head-on_collision_of_two_free_atoms": 22.89}, "Cl": {"in_the_trajectory": 11.13, "from_a_head-on_collision_of_two_free_atoms": 24.91}}, "where_the_energy_is_at_the_end_eV": {"the_motion_of_all_that_left": 0.87, "the_motion_of_all_that_stayed": 7.31, "potential_energy": 12.94, "taken_up_by_friction": 3.94, "lost_in_changes_of_electronic_state": 0.01, "lost_by_the_total's_error": -0.08}, "some_steps": {"columns": ["fs", "the projectile's depth, Å", "its kinetic energy, eV", "its nearest atom, Å", "the slab's kinetic energy, eV", "the potential energy, eV"], "rows": [[1.2, -5.7, 25.01, "Cl 3.68", 0.0, -0.01], [7.1, -5.05, 24.94, "Cl 3.03", 0.0, 0.07], [13.0, -4.4, 23.96, "Cl 2.38", 0.01, 1.03], [19.3, -3.76, 17.63, "Cl 1.79", 0.57, 6.8], [25.9, -3.3, 4.03, "Cl 1.57", 6.9, 14.15], [40.2, -3.23, 0.56, "Cl 2.42", 20.02, 4.37], [70.6, -3.78, 0.9, "Cl 3.91", 16.85, 7.29], [99.7, -4.31, 0.89, "Cl 3.94", 11.65, 12.46], [129.7, -4.86, 0.89, "Cl 4.05", 10.93, 13.14], [171.7, null, null, null, 5.68, 18.11], [465.7, null, null, null, 7.78, 12.85]]}}, "the_hardest_collision": {"about": "The step with the greatest force on the projectile, before anything had left. Its potential energy counts from the slab at rest and the projectile far away, and is a single point in each method on r²SCAN's structures. ", "fs": 25.9, "depth_Å": -3.3, "nearest_atom": "Cl", "distance_Å": 1.57, "r²SCAN_force_eV_per_Å": 36.8, "the_projectile's_kinetic_energy_eV": 4.03, "potential_energy_eV": {"r²SCAN": 14.15, "r²SCAN+rVV10": 14.04, "PBEsol": 13.34, "RPBE": 14.28}, "the_methods'_spread": "0.94 eV, which is 4% of the impact's energy"}, "afterwards": {"about": "The slab was relaxed in r²SCAN to forces of 0.04 eV/Å, which can leave a few tenths of an eV of strain. The lasting energy is that of this slab, and of each atom or group that was taken out, relaxed and at rest, over the untouched slab's and the free projectile's. The other methods' are single points on r²SCAN's structures. One k-point couples the damage to its periodic images, so each method's value includes +0.62 eV, by which a shifted 2×2 mesh changes r²SCAN's on the same structures.", "lasting_energy_eV (negative is downhill)": {"r²SCAN": 3.9, "r²SCAN+rVV10": 3.95, "PBEsol": 3.41, "RPBE": 2.97}, "methods_on_its_sign": "they agree", "starting_places_with_no_like_atom_within_1_Å": "3 Ge and 4 Cl", "the_furthest_moves_of_over_1_Å": ["Cl from -2.93 2.80 2.03 to -4.97 5.01 3.75", "Ge from -3.45 3.32 0.00 to -3.64 4.90 2.03", "Ge from 1.38 1.32 -1.25 to 1.67 0.48 0.59", "Ge from 0.42 -0.55 0.00 to 0.56 0.67 -1.49", "Cl from 5.56 -5.69 2.03 to 4.41 -4.54 1.12", "Cl from 2.73 2.79 2.03 to 3.92 2.75 2.56", "Cl from -0.10 -0.03 2.02 to 0.49 0.78 2.37"]}, "starting_structure": {"about": "36 atoms at and beneath the first contact, relaxed in r²SCAN. All places are in Cartesian Å, with x and y from the aim, and z from the host's top. The line of flight crosses x = y = 0 at z = 2.02.", "cell": [[11.313, 11.313, 0.0], [-11.313, 11.313, 0.0], [0.0, 0.0, 28.1]], "r²SCAN_gap_on_these_k-points_eV": 1.06, "atoms": ["Cl -0.10 -0.03 2.02", "Cl 2.73 2.79 2.03", "Cl 2.73 -2.85 2.03", "Cl -2.93 2.80 2.03", "Cl -2.92 -2.86 2.03", "Cl 5.56 -0.03 2.03", "Cl -0.10 5.63 2.03", "Cl -0.10 -5.69 2.03", "Cl -5.75 -0.03 2.03", "Ge 0.42 -0.55 0.00", "Ge 2.21 -2.34 0.00", "Ge 3.25 2.28 0.00", "Ge -2.41 -3.38 0.00", "Ge -3.45 3.32 0.00", "Ge 5.04 0.49 0.00", "Ge -0.62 -5.17 0.00", "Ge -0.62 6.14 0.00", "Ge 1.38 1.32 -1.25", "Ge -1.45 -1.50 -1.25", "Ge 4.08 -1.38 -1.25", "Ge 1.25 -4.21 -1.25", "Ge -1.58 4.27 -1.25", "Ge -4.41 1.45 -1.25", "Ge 4.20 4.15 -1.25", "Ge -4.28 -4.33 -1.25", "Ge -0.10 2.80 -2.56", "Ge -2.93 -0.03 -2.56", "Ge 2.73 -0.03 -2.80", "Ge -0.10 -2.86 -2.79", "Ge -1.51 1.38 -4.01", "Ge 1.31 4.21 -4.01", "Ge -4.34 -1.44 -4.01", "Ge 1.32 -1.45 -4.17", "Ge 4.15 1.38 -4.17", "Ge -1.51 -4.27 -4.17", "Ge -0.12 -0.01 -5.50"]}, "run_times": ["r²SCAN relaxation in VASP (192 atoms): 2,126 s on 32 vCPUs (Intel Xeon).", "single points of a free atom or molecule in VASP, in several spin states (r²SCAN) (1 atoms): 32 s on 16 vCPUs (AMD EPYC).", "a leg of a r²SCAN trajectory in VASP, 11 runs (193 atoms): 7,359 to 14,523 s each on 32 vCPUs (AMD EPYC, Intel Xeon).", "single points in VASP (r²SCAN, r²SCAN+rVV10, PBEsol, RPBE), 3 runs (192 to 193 atoms): 1,191 to 1,629 s each on 32 vCPUs (AMD EPYC).", "single points of a free atom or molecule in VASP, in several spin states (r²SCAN, r²SCAN+rVV10, PBEsol, RPBE) (1 atoms): 54 s on 16 vCPUs (AMD EPYC).", "r²SCAN relaxation in VASP, after an impact, 2 runs (192 atoms): 2,782 to 15,132 s each on 32 vCPUs (AMD EPYC, Intel Xeon).", "single point in VASP (r²SCAN), 2 runs (192 atoms): 1,788 to 2,332 s each on 32 vCPUs (AMD EPYC, Intel Xeon).", "r²SCAN single point in VASP, with Bader's charges by critic2 (192 atoms): 836 s on 32 vCPUs (AMD EPYC).", "single points in VASP, with no result as it ran out of memory, 2 runs: 633 to 773 s each on 32 vCPUs (Intel Xeon).", "single points in VASP (r²SCAN, HSE06), 2 runs (192 to 193 atoms): 608 to 818 s each on 60 vCPUs (Intel Xeon).", "single points of a free atom or molecule in VASP, in several spin states (r²SCAN, HSE06) (1 atoms): 52 s on 16 vCPUs (AMD EPYC)."]}